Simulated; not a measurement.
{"subject": "Diffusion of B along the coincidence interface of Rh(111) with N-terminated WC-type TaN(0001)", "series": ["Solutes and the host's own atoms diffusing along the coincidence interface of Rh(111) with N-terminated WC-type TaN(0001), in which the moving element changes", "Diffusion of B along interfaces of Rh (fcc), in which the liner or cap changes"], "method": "Plane-wave PAW r²SCAN, at a cutoff of 510 eV, with no spin–orbit coupling, zero-point energy, tunnelling or entropy. The periodic cell has 187 sites and one defect, 10.7 Å from its images. Its size is fixed, as are the atoms at its second interface, 12.8 Å away through the Rh and 9.9 Å on the other side. The perfect crystal's cell has 108 sites, and meshes that are about as dense. A learned potential proposed the defect's forms and the hops between them, some of several atoms at once, from 4.5 Å into the Rh, where heights are negative, to 1.0 Å beyond the interface. The guest wasn't tried on the sites of the TaN or inside that, where it may lie lower. An optimiser of ours then relaxed on r²SCAN's forces the forms that might be lowest, and the forms and saddles of the lowest routes, aiming at 0.03 eV/Å, on 4 k-points and with a Gaussian smearing of 0.25 eV. Those runs had no spin. Hops in which atoms pass from site to site in a ring round the cell were left out. Each relaxed hop was traced from end to end, in steps that move no atom by more than about 1 Å, so a short one may have no points but its ends and its top. No frequencies were calculated. Each energy is a single point on 25 k-points, with a search for lower electronic states, extrapolated from a smearing of 0.15 eV. There the program solves a few k-points and interpolates to the rest, and the search's trials take a coarser mesh. The other methods are such single points on r²SCAN's deciding structures, on 25 k-points, scaled to their own volume of Rh: PBEsol (480 eV, lengths × 0.9943) and RPBE (480 eV, lengths × 1.0142). Lengths, charges and moments are r²SCAN's. A route is a chain of hops that carries B on without end, at least partly along the named direction, and its migration barrier is its highest point over that defect's lowest form. Each activation energy counts from the lowest state in its own cell, so where the interface binds the mover it can have a higher one than the crystal and still carry more. An activation energy adds the cost of forming that defect from the lowest state of B in the same cell, with the host's atoms taken from or given to the perfect crystal. B was made to travel only as an interstitial.", "known_errors": "In random cases without a gap, a second search, twice as hard and on another potential, changed the easiest direction's value by 0.03 eV on average (2% of the mean value), and by over 0.1 eV in 4 of 32, and the other direction's by 0.02 eV on average (1% of the mean value), and by over 0.1 eV in 3 of 32. In tests, mostly of metals' grain boundaries, a new search in a cell of about twice the area changed the easiest direction's value by 0.15 eV on average (8% of the mean value), and by over 0.1 eV in 7 of 12, and the other direction's by 0.13 eV on average (6% of the mean value), and by over 0.1 eV in 3 of 11. One ordered boundary or interface at 0 K isn't a real one, which is more disordered and has many routes.", "lab_check": "This sort missed its lab check, of activation energies along wires' interfaces. Differences between liners or caps were off by 0.39 eV, or 128% of their measured size. Real liners and caps are often amorphous, and ours are crystals.", "clean_interface": {"method": "r²SCAN", "surface_cells_of_wire_and_partner": [16, 13], "angle_between_their_shortest_lattice_vectors_deg": 13.9, "wire_strain_percent": 0, "partner_principal_strains_percent": [1.5, 1.5], "wire_thickness_A": 12.8, "partner_thickness_A": 10.0, "wire_atoms_in_a_full_layer": 16, "wire_atoms_added_at_the_interface": 0, "wires_outer_layers": [{"atoms": 16, "spacing_from_the_partners_first_layer_A": 1.81}], "pairs_across_the_interface": {"Rh-N": {"shortest_A": 1.97, "within_2.56_A": {"pairs_per_nm2": 19.0, "mean_A": 2.11}}, "Rh-Ta": {"shortest_A": 2.96, "within_3.74_A": {"pairs_per_nm2": 33.0, "mean_A": 3.38}}}, "work_of_parting_one_layer_within_the_wire_J_m2": 4.37, "found_by": "learned potentials' searches over translations and the number of the wire's atoms, with the lowest forms relaxed in r²SCAN. The orientation and termination were chosen, and the interface was kept sharp."}, "in_the_perfect_crystal": [{"defect": "B on a site", "searched": {"PET-MAD": {"starts": 5, "forms": 1}, "r²SCAN": {"forms": 1}}, "forms": [{"form": "A", "B": {"neighbours_A": {"Rh": [2.03, 2.03, 2.03, 2.03]}, "next_atom_beyond_those_A": 2.49, "Voronoi_volume_A3": 12.1, "from_the_nearest_Rh_site_A": 1.3, "Bader_charge_e": 0.33}, "over_the_lowest_form_eV": {"r²SCAN": 0.0}}], "lowest_form_over_the_lowest_state_of_B_here_eV": {"r²SCAN": 1.23, "PBEsol": 1.35, "RPBE": 1.25}}, {"defect": "B as an interstitial", "searched": {"PET-MAD": {"starts": 23, "forms": 2, "paths": 8}, "r²SCAN": {"forms": 2, "paths": 1, "further_tops_looked_at": 4}}, "forms": [{"form": "A", "B": {"neighbours_A": {"Rh": [2.03, 2.03, 2.03, 2.03, 2.03, 2.03]}, "next_atom_beyond_those_A": 3.32, "Voronoi_volume_A3": 8.3, "Bader_charge_e": 0.31}, "over_the_lowest_form_eV": {"r²SCAN": 0.0}}], "lowest_form_over_the_lowest_state_of_B_here_eV": {"r²SCAN": 0.0, "PBEsol": 0.0, "RPBE": 0.0}, "main_hops": [{"hop": 1, "between_forms": ["A", "A"], "atoms_that_move_A": [["B", 2.69]], "B_at_the_top": {"neighbours_A": {"Rh": [1.88, 1.88, 1.88, 1.98]}, "next_atom_beyond_those_A": 2.97, "Voronoi_volume_A3": 10.0, "Bader_charge_e": 0.87}, "top_over_its_two_ends_eV": {"r²SCAN": [2.17, 2.17]}, "top_over_the_lowest_form_eV": {"r²SCAN": 2.17}}], "lowest_route_in_any_direction": {"hops_in_a_repeat": 1, "repeat_A": 2.69, "highest_hop": 1, "migration_barrier_eV": {"r²SCAN": 2.17, "PBEsol": 2.31, "RPBE": 2.04}}}], "at_the_interface": [{"defect": "B on a site", "searched": {"PET-MAD": {"starts": 28, "forms": 13}, "r²SCAN": {"forms": 2}}, "forms": [{"form": "A", "B": {"height_A": -1.88, "neighbours_A": {"Rh": [2.0, 2.0, 2.01, 2.02, 2.15]}, "next_atom_beyond_those_A": 3.0, "Voronoi_volume_A3": 11.3, "from_the_nearest_Rh_site_A": 1.53, "Bader_charge_e": 0.37}, "over_the_lowest_form_eV": {"r²SCAN": 0.0}}], "lowest_form_over_the_lowest_state_of_B_here_eV": {"r²SCAN": 0.0, "PBEsol": 0.16, "RPBE": 0.0}}, {"defect": "B as an interstitial", "searched": {"PET-MAD": {"starts": 168, "forms": 39, "paths": 525}, "r²SCAN": {"forms": 6, "paths": 3, "further_tops_looked_at": 6}}, "forms": [{"form": "A", "B": {"height_A": -1.98, "neighbours_A": {"Rh": [2.03, 2.03, 2.04, 2.04, 2.04, 2.04]}, "next_atom_beyond_those_A": 3.33, "Voronoi_volume_A3": 8.4, "Bader_charge_e": 0.34}, "over_the_lowest_form_eV": {"r²SCAN": 0.0}}, {"form": "B", "B": {"height_A": -1.99, "neighbours_A": {"Rh": [2.0, 2.03, 2.03, 2.04, 2.04, 2.06]}, "next_atom_beyond_those_A": 3.11, "Voronoi_volume_A3": 8.4, "Bader_charge_e": 0.33}, "over_the_lowest_form_eV": {"r²SCAN": 0.05}}, {"form": "C", "B": {"height_A": -1.97, "neighbours_A": {"Rh": [2.02, 2.02, 2.03, 2.04, 2.05, 2.07]}, "next_atom_beyond_those_A": 2.92, "Voronoi_volume_A3": 8.5, "Bader_charge_e": 0.29}, "over_the_lowest_form_eV": {"r²SCAN": 0.14}}, {"form": "D", "B": {"height_A": -1.63, "neighbours_A": {"Rh": [1.86, 1.94, 1.94, 1.94]}, "next_atom_beyond_those_A": 3.02, "Voronoi_volume_A3": 10.2, "Bader_charge_e": 0.89}, "over_the_lowest_form_eV": {"r²SCAN": 1.55}}], "lowest_form_over_the_lowest_state_of_B_here_eV": {"r²SCAN": 0.0, "PBEsol": 0.0, "RPBE": 0.07}, "main_hops": [{"hop": 1, "between_forms": ["A", "B"], "atoms_that_move_A": [["B", 2.68]], "B_at_the_top": {"height_A": -1.98, "neighbours_A": {"Rh": [1.9, 1.94, 2.02, 2.09]}, "next_atom_beyond_those_A": 2.66, "Voronoi_volume_A3": 10.1, "Bader_charge_e": 0.62}, "top_over_its_two_ends_eV": {"r²SCAN": [1.11, 1.06]}, "top_over_the_lowest_form_eV": {"r²SCAN": 1.11}}, {"hop": 2, "between_forms": ["C", "B"], "atoms_that_move_A": [["B", 2.67]], "B_at_the_top": {"height_A": -1.62, "neighbours_A": {"Rh": [1.86, 1.87, 2.05, 2.05]}, "next_atom_beyond_those_A": 2.58, "Voronoi_volume_A3": 9.7, "Bader_charge_e": 0.75}, "top_over_its_two_ends_eV": {"r²SCAN": [1.35, 1.44]}, "top_over_the_lowest_form_eV": {"r²SCAN": 1.49}}, {"hop": 3, "between_forms": ["D", "C"], "atoms_that_move_A": [["B", 1.58]], "B_at_the_top": {"height_A": -1.63, "neighbours_A": {"Rh": [1.86, 1.94, 1.94, 1.94]}, "next_atom_beyond_those_A": 3.02, "Voronoi_volume_A3": 10.2, "Bader_charge_e": 0.89}, "top": "Its higher end, as no barrier was found between the two.", "top_over_its_two_ends_eV": {"r²SCAN": [0.0, 1.41]}, "top_over_the_lowest_form_eV": {"r²SCAN": 1.55}}], "lowest_route_along_[-101]": {"hops_in_a_repeat": 6, "repeat_A": {"[-101]": 5.37, "[1-21]": 9.31}, "highest_hop": 3, "migration_barrier_eV": {"r²SCAN": 1.55, "PBEsol": 1.75, "RPBE": 1.47}}, "lowest_route_along_[1-21]": {"hops_in_a_repeat": 6, "repeat_A": {"[-101]": 5.37, "[1-21]": 9.31}, "highest_hop": 3, "migration_barrier_eV": {"r²SCAN": 1.55, "PBEsol": 1.75, "RPBE": 1.47}}}], "result": {"in the perfect crystal": {"carried_in_r²SCAN_by": "B as an interstitial", "activation_energy_eV": {"r²SCAN": 2.17, "PBEsol": 2.31, "RPBE": 2.04}}, "along [-101]": {"carried_in_r²SCAN_by": "B as an interstitial", "activation_energy_eV": {"r²SCAN": 1.55, "PBEsol": 1.75, "RPBE": 1.54}}, "along [1-21]": {"carried_in_r²SCAN_by": "B as an interstitial", "activation_energy_eV": {"r²SCAN": 1.55, "PBEsol": 1.75, "RPBE": 1.54}}, "segregation_energy_eV_negative_if_bound": {"r²SCAN": -0.24, "PBEsol": -0.27, "RPBE": -0.3}, "easiest_top_over_the_lowest_state_in_the_perfect_crystal_eV": {"r²SCAN": 1.31, "PBEsol": 1.47, "RPBE": 1.24}, "easiest_direction_less_the_perfect_crystal_eV": {"r²SCAN": -0.62, "PBEsol": -0.56, "RPBE": -0.5}, "agreement": "The methods agree on the sign. In r²SCAN, PBEsol and RPBE the activation energy is lower along the interface. They span 0.12 eV, or 19% of the largest.", "with_the_segregation_energy_counted": {"about": "That difference plus the segregation energy is the change in the activation energy of the flux of B, while it's dilute and in equilibrium with the perfect crystal. A strongly bound one soon fills its sites, and then gains less.", "easiest_direction_less_the_perfect_crystal_eV": {"r²SCAN": -0.86, "PBEsol": -0.84, "RPBE": -0.8}, "agreement": "The methods agree on the sign. In r²SCAN, PBEsol and RPBE that flux has a lower activation energy along the interface. They span 0.06 eV, or 7% of the largest."}, "log10_rates": {"about": "The common logarithm of (kT/h) exp(−E/kT), per second, with that activation energy as E. The prefactor is assumed, and entropies and correlation are left out, so it may be off by a few powers of ten.", "at_100_C": {"easiest direction": {"r²SCAN": -8.0, "PBEsol": -10.7, "RPBE": -7.9, "spread": 2.8}, "perfect crystal": {"r²SCAN": -16.4, "PBEsol": -18.3, "RPBE": -14.7, "spread": 3.6}}, "at_400_C": {"easiest direction": {"r²SCAN": 1.5, "PBEsol": 0.0, "RPBE": 1.6, "spread": 1.6}, "perfect crystal": {"r²SCAN": -3.1, "PBEsol": -4.1, "RPBE": -2.1, "spread": 2.0}}}}, "structures": {"of": "B as an interstitial, at the interface, relaxed in r²SCAN", "cell_A": [[10.7495, 0.0, 0.0], [-5.3747, 9.3093, 0.0], [-5.3747, 3.1031, 22.7178]], "interface_at_z_A": 11.36, "symbols": "Rh Rh Rh Rh Rh Rh Rh Rh Rh Rh Rh Rh Rh Rh Rh Rh Ta Ta Ta Ta Ta Ta Ta Ta Ta Ta Ta Ta Ta N N N N N N N N N N N N N Rh Rh Rh Rh Rh Rh Rh Rh Rh Rh Rh Rh Rh Rh Rh Rh Rh Rh Rh Rh Rh Rh Rh Rh Rh Rh Rh Rh Rh Rh Rh Rh Rh Rh Rh Rh Rh Rh Rh Rh Rh Rh Rh Rh Rh Rh Rh Rh Rh Rh Rh Rh Rh Rh Rh Rh Rh Rh Rh Rh Rh Rh Rh Rh Rh Rh Rh Rh Rh Rh Rh Rh Rh Rh Rh Rh Rh Rh Rh Rh N N N N N N N N N N N N N Ta Ta Ta Ta Ta Ta Ta Ta Ta Ta Ta Ta Ta N N N N N N N N N N N N N Ta Ta Ta Ta Ta Ta Ta Ta Ta Ta Ta Ta Ta N N N N N N N N N N N N N B", "lowest_form_A": [[-10.26, 12.28, 22.18], [-6.22, 5.25, 22.24], [-7.64, 7.53, 22.23], [-9.04, 9.9, 22.18], [-7.67, 12.32, 22.11], [-3.53, 5.37, 22.23], [-4.96, 7.64, 22.28], [-6.4, 9.91, 22.24], [-5.09, 12.29, 22.23], [-0.87, 5.41, 22.23], [-2.27, 7.74, 22.24], [-3.72, 10.01, 22.23], [-2.29, 12.26, 22.11], [1.81, 5.2, 22.23], [0.44, 7.64, 22.11], [-0.96, 10.03, 22.18], [-6.62, 8.13, 19.21], [-4.56, 5.95, 19.21], [-3.71, 8.82, 19.21], [-2.48, 3.8, 19.22], [-1.65, 6.66, 19.21], [-0.82, 9.54, 19.24], [-5.77, 10.99, 19.21], [0.41, 4.53, 19.25], [1.22, 7.4, 19.22], [-8.69, 10.27, 19.24], [-2.89, 11.7, 19.22], [3.28, 5.26, 19.21], [5.36, 3.09, 19.24], [-4.96, 7.64, 20.31], [-2.95, 5.47, 20.34], [-2.09, 8.3, 20.35], [-0.82, 3.29, 20.44], [-0.05, 6.22, 20.44], [0.83, 9.04, 20.45], [-4.1, 10.46, 20.34], [2.1, 4.08, 20.44], [2.9, 6.97, 20.34], [-6.98, 9.79, 20.35], [-1.27, 11.22, 20.45], [-5.83, 4.81, 20.35], [-9.08, 11.95, 20.45], [-3.6, 8.4, 1.65], [0.44, 1.43, 1.68], [-0.92, 3.74, 1.7], [-2.3, 6.05, 1.68], [-0.96, 8.4, 1.68], [3.12, 1.44, 1.67], [1.76, 3.77, 1.7], [0.39, 6.08, 1.7], [1.73, 8.42, 1.67], [5.78, 1.43, 1.69], [4.44, 3.78, 1.68], [3.08, 6.11, 1.68], [4.44, 8.43, 1.65], [8.49, 1.41, 1.68], [7.13, 3.73, 1.67], [5.77, 6.07, 1.65], [-2.28, 7.64, 3.86], [1.76, 0.65, 3.86], [0.41, 2.97, 3.87], [-0.94, 5.31, 3.87], [0.41, 7.64, 3.86], [4.44, 0.66, 3.86], [3.11, 2.98, 3.86], [1.76, 5.31, 3.87], [3.1, 7.64, 3.86], [7.12, 0.65, 3.86], [5.79, 2.98, 3.86], [4.45, 5.3, 3.86], [-4.96, 7.64, 3.85], [-0.94, 0.65, 3.86], [-2.29, 2.97, 3.86], [-3.63, 5.31, 3.86], [-0.94, 6.86, 6.05], [-2.27, 9.18, 6.06], [1.76, 2.2, 6.05], [0.41, 4.53, 6.04], [1.76, 6.87, 6.05], [0.41, 9.19, 6.07], [4.44, 2.2, 6.08], [3.1, 4.54, 6.05], [4.44, 6.87, 6.04], [3.1, 9.2, 6.06], [7.12, 2.21, 6.08], [5.77, 4.53, 6.06], [-3.63, 6.86, 6.04], [-4.96, 9.18, 6.04], [-0.93, 2.2, 6.05], [-2.29, 4.53, 6.05], [0.43, 6.19, 8.2], [-0.92, 8.44, 8.26], [3.09, 1.4, 8.27], [1.83, 3.68, 8.2], [3.13, 6.06, 8.24], [1.78, 8.42, 8.27], [5.78, 1.43, 8.25], [4.45, 3.73, 8.26], [5.79, 6.09, 8.22], [4.44, 8.4, 8.22], [8.44, 1.43, 8.26], [7.1, 3.78, 8.27], [-2.28, 6.13, 8.24], [-3.63, 8.42, 8.22], [0.37, 1.4, 8.24], [-1.04, 3.72, 8.2], [1.9, 5.22, 10.58], [0.51, 7.66, 10.54], [-0.94, 9.98, 10.48], [3.07, 2.88, 10.54], [4.53, 5.26, 10.4], [3.15, 7.56, 10.43], [1.74, 9.95, 10.48], [5.8, 2.98, 10.48], [-3.59, 5.39, 10.43], [-4.97, 7.64, 10.37], [-6.4, 9.91, 10.4], [-2.36, 3.06, 10.54], [-0.94, 5.48, 10.58], [-2.28, 7.74, 10.4], [-3.71, 9.95, 10.43], [0.26, 2.9, 10.58], [-4.96, 7.64, 12.34], [-2.94, 5.48, 12.31], [-2.1, 8.29, 12.3], [-0.84, 3.28, 12.26], [-0.05, 6.23, 12.26], [0.82, 9.05, 12.2], [-4.11, 10.47, 12.31], [2.11, 4.08, 12.26], [2.9, 6.96, 12.31], [-6.96, 9.79, 12.3], [4.12, 1.91, 12.2], [4.92, 4.83, 12.3], [7.04, 2.63, 12.2], [-6.63, 8.13, 13.45], [-4.56, 5.95, 13.45], [-3.7, 8.82, 13.45], [-2.49, 3.8, 13.44], [-1.66, 6.66, 13.46], [-0.82, 9.54, 13.41], [-5.77, 10.99, 13.46], [0.41, 4.53, 13.43], [1.22, 7.41, 13.44], [2.07, 10.27, 13.41], [2.5, 2.39, 13.44], [3.28, 5.26, 13.46], [5.36, 3.1, 13.41], [-4.96, 7.64, 14.94], [-2.9, 5.46, 14.94], [-2.06, 8.35, 14.93], [-0.82, 3.34, 14.93], [-0.01, 6.2, 14.93], [0.82, 9.07, 14.91], [-4.12, 10.51, 14.94], [2.06, 4.06, 14.93], [2.87, 6.94, 14.94], [-7.04, 9.79, 14.93], [-1.24, 11.22, 14.91], [4.95, 4.76, 14.93], [-3.73, 2.61, 14.91], [-6.62, 8.12, 16.33], [-4.55, 5.96, 16.33], [-3.72, 8.83, 16.33], [-2.48, 3.81, 16.33], [-1.66, 6.67, 16.34], [-0.83, 9.55, 16.33], [-5.78, 10.98, 16.34], [0.41, 4.53, 16.34], [1.23, 7.4, 16.33], [2.06, 10.26, 16.33], [2.48, 2.39, 16.33], [3.3, 5.25, 16.34], [5.37, 3.1, 16.33], [-4.96, 7.64, 17.72], [-2.9, 5.47, 17.73], [-2.06, 8.35, 17.73], [-0.82, 3.34, 17.75], [-0.01, 6.2, 17.75], [0.82, 9.07, 17.75], [-4.12, 10.51, 17.73], [2.06, 4.06, 17.75], [2.88, 6.93, 17.73], [-7.04, 9.79, 17.73], [-1.24, 11.22, 17.75], [4.95, 4.76, 17.73], [-3.72, 2.61, 17.75], [0.41, 4.53, 9.38]], "top_of_the_easiest_route_A": [[-10.26, 12.28, 22.18], [-6.22, 5.25, 22.24], [-7.64, 7.53, 22.23], [-9.04, 9.9, 22.18], [-7.67, 12.32, 22.11], [-3.53, 5.37, 22.23], [-4.96, 7.64, 22.28], [-6.4, 9.91, 22.24], [-5.09, 12.29, 22.23], [-0.87, 5.41, 22.23], [-2.27, 7.74, 22.24], [-3.72, 10.01, 22.23], [-2.29, 12.26, 22.11], [1.81, 5.2, 22.23], [0.44, 7.64, 22.11], [-0.96, 10.03, 22.18], [-6.62, 8.13, 19.21], [-4.56, 5.95, 19.21], [-3.71, 8.82, 19.21], [-2.48, 3.8, 19.22], [-1.65, 6.66, 19.21], [-0.82, 9.54, 19.24], [-5.77, 10.99, 19.21], [0.41, 4.53, 19.25], [1.22, 7.4, 19.22], [-8.69, 10.27, 19.24], [-2.89, 11.7, 19.22], [3.28, 5.26, 19.21], [5.36, 3.09, 19.24], [-4.96, 7.64, 20.31], [-2.95, 5.47, 20.34], [-2.09, 8.3, 20.35], [-0.82, 3.29, 20.44], [-0.05, 6.22, 20.44], [0.83, 9.04, 20.45], [-4.1, 10.46, 20.34], [2.1, 4.08, 20.44], [2.9, 6.97, 20.34], [-6.98, 9.79, 20.35], [-1.27, 11.22, 20.45], [-5.83, 4.81, 20.35], [-9.08, 11.95, 20.45], [-3.61, 8.4, 1.65], [0.44, 1.42, 1.68], [-0.92, 3.74, 1.69], [-2.3, 6.05, 1.68], [-0.96, 8.4, 1.67], [3.12, 1.44, 1.66], [1.76, 3.78, 1.69], [0.39, 6.07, 1.69], [1.73, 8.42, 1.66], [5.78, 1.43, 1.67], [4.44, 3.79, 1.67], [3.08, 6.12, 1.68], [4.44, 8.43, 1.65], [8.5, 1.41, 1.67], [7.13, 3.73, 1.66], [5.77, 6.08, 1.65], [-2.28, 7.64, 3.85], [1.75, 0.65, 3.86], [0.41, 2.97, 3.87], [-0.94, 5.31, 3.87], [0.41, 7.62, 3.83], [4.43, 0.66, 3.83], [3.09, 2.99, 3.83], [1.76, 5.31, 3.87], [3.1, 7.64, 3.86], [7.13, 0.65, 3.83], [5.79, 2.98, 3.83], [4.45, 5.31, 3.85], [-4.96, 7.64, 3.85], [-0.94, 0.64, 3.85], [-2.27, 2.98, 3.83], [-3.63, 5.31, 3.86], [-0.94, 6.85, 6.05], [-2.26, 9.19, 6.06], [1.75, 2.21, 6.05], [0.41, 4.53, 6.06], [1.75, 6.86, 6.05], [0.41, 9.12, 5.97], [4.38, 2.24, 5.97], [3.09, 4.54, 6.05], [4.43, 6.87, 6.04], [3.09, 9.2, 6.06], [7.18, 2.24, 5.97], [5.78, 4.52, 6.06], [-3.63, 6.85, 6.05], [-4.96, 9.19, 6.04], [-0.93, 2.21, 6.05], [-2.28, 4.53, 6.05], [0.44, 6.1, 8.24], [-0.91, 8.43, 8.26], [3.1, 1.42, 8.28], [1.75, 3.72, 8.24], [3.12, 6.07, 8.23], [1.76, 8.42, 8.28], [5.78, 1.43, 7.87], [4.44, 3.73, 8.27], [5.78, 6.08, 8.23], [4.43, 8.42, 8.22], [8.44, 1.45, 8.27], [7.12, 3.76, 8.28], [-2.27, 6.12, 8.23], [-3.62, 8.42, 8.23], [0.38, 1.42, 8.23], [-0.97, 3.78, 8.24], [1.8, 5.21, 10.4], [0.5, 7.57, 10.51], [-1.07, 9.94, 10.67], [2.99, 2.94, 10.52], [4.46, 5.29, 10.41], [3.13, 7.54, 10.42], [1.86, 9.86, 10.68], [5.82, 3.13, 10.68], [-3.56, 5.39, 10.42], [-4.96, 7.64, 10.38], [-6.34, 9.95, 10.41], [-2.26, 3.1, 10.52], [-0.87, 5.4, 10.4], [-2.27, 7.67, 10.41], [-3.72, 9.98, 10.42], [0.3, 2.99, 10.4], [-4.96, 7.64, 12.35], [-2.95, 5.47, 12.32], [-2.1, 8.31, 12.3], [-0.82, 3.28, 12.22], [-0.06, 6.22, 12.22], [0.84, 9.05, 12.28], [-4.1, 10.46, 12.32], [2.11, 4.09, 12.22], [2.91, 6.97, 12.32], [-6.98, 9.77, 12.3], [4.11, 1.9, 12.28], [4.94, 4.82, 12.3], [7.03, 2.64, 12.28], [-6.63, 8.13, 13.46], [-4.56, 5.95, 13.46], [-3.7, 8.83, 13.46], [-2.47, 3.8, 13.45], [-1.65, 6.66, 13.45], [-0.82, 9.54, 13.47], [-5.77, 10.99, 13.44], [0.41, 4.53, 13.4], [1.22, 7.39, 13.45], [2.07, 10.27, 13.47], [2.48, 2.4, 13.45], [3.28, 5.26, 13.44], [5.36, 3.1, 13.47], [-4.96, 7.64, 14.94], [-2.9, 5.46, 14.94], [-2.06, 8.35, 14.94], [-0.82, 3.34, 14.92], [-0.01, 6.19, 14.92], [0.82, 9.07, 14.94], [-4.12, 10.51, 14.94], [2.06, 4.07, 14.92], [2.87, 6.93, 14.94], [-7.04, 9.79, 14.94], [-1.24, 11.22, 14.94], [4.95, 4.76, 14.94], [-3.72, 2.62, 14.94], [-6.62, 8.12, 16.33], [-4.55, 5.96, 16.33], [-3.72, 8.83, 16.33], [-2.48, 3.81, 16.34], [-1.66, 6.67, 16.33], [-0.83, 9.54, 16.35], [-5.78, 10.98, 16.33], [0.41, 4.53, 16.33], [1.23, 7.4, 16.34], [2.06, 10.26, 16.35], [2.48, 2.39, 16.34], [3.3, 5.25, 16.33], [5.37, 3.1, 16.35], [-4.96, 7.64, 17.72], [-2.9, 5.47, 17.73], [-2.06, 8.35, 17.73], [-0.82, 3.34, 17.74], [-0.01, 6.19, 17.74], [0.82, 9.07, 17.76], [-4.12, 10.51, 17.73], [2.06, 4.07, 17.74], [2.88, 6.93, 17.73], [-7.03, 9.79, 17.73], [-1.24, 11.22, 17.76], [4.95, 4.77, 17.74], [-3.72, 2.62, 17.76], [0.42, 10.75, 9.73]]}, "run_times": ["search for forms and paths on the learned potential PET-MAD, 14 runs (108 to 188 atoms): 2 to 834 s each on 8 vCPUs (AMD EPYC, Intel Xeon).", "search for forms and paths on the learned potential PET-MAD (188 atoms): 7,140 s on 16 vCPUs (AMD EPYC).", "force constants on the learned potential PET-MAD, from which DFT's optimiser starts, 6 runs (187 to 188 atoms): 78 to 181 s each on 8 vCPUs (AMD EPYC, Intel Xeon).", "r²SCAN relaxations of forms, paths and saddles in the DFT code, 9 runs (187 to 188 atoms): 14 to 115 s each on one H100.", "r²SCAN single point, with a search for lower electronic states, in the DFT code, 11 runs (108 to 188 atoms): 37 to 214 s each on one H100.", "PBEsol stresses of the perfect crystal, for its lattice, in the DFT code (1 atoms): 6 s on 16 vCPUs (AMD EPYC).", "PBEsol single point, with a search for lower electronic states, in the DFT code, 8 runs (108 to 188 atoms): 23 to 103 s each on one H100.", "RPBE stresses of the perfect crystal, for its lattice, in the DFT code (1 atoms): 5 s on 16 vCPUs (AMD EPYC).", "RPBE single point, with a search for lower electronic states, in the DFT code, 8 runs (108 to 188 atoms): 23 to 107 s each on one H100.", "r²SCAN single point, with a search for lower electronic states, in the DFT code (187 atoms): 194 s on one H200.", "PBEsol single point, with a search for lower electronic states, in the DFT code, 2 runs (108 to 187 atoms): 21 to 102 s each on one H200.", "RPBE single point, with a search for lower electronic states, in the DFT code, 2 runs (108 to 187 atoms): 22 to 104 s each on one H200.", "r²SCAN relaxations of forms, paths and saddles in the DFT code, 5 runs (108 to 109 atoms): 306 to 1,231 s each on 8 vCPUs (AMD EPYC, Intel Xeon)."]}